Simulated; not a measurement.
{"material": "Fm-3m Pt(100) on Pnnm RuAs₂(101)", "family": "metals on semiconductors and insulators", "design": {"substrate": "RuAs2", "film": "Pt", "fit": 1}, "method": "One abrupt interface between two stoichiometric slabs in vacuum, at 0 K, with the film strained to the substrate. Indices are on the axes of each space group's standard setting. Each crystal was relaxed beforehand in r²SCAN+rVV10 in VASP. The learned potential PET-MAD ranked its faces and endings, and with D3 chose the arrangement, and but for magnetic metals and some other magnets set the film's thinning and inner displacements and each slab's far face, which DFT holds as they are. r²SCAN+rVV10 in our DFT code (PAW, 480 eV, dipole correction) relaxed up to 6 Å on each side of the interface, and the same atoms of each slab alone, for up to three pairs of endings. The values are those of the pair with the highest work of separation less the cost of its two cuts, which is the potential's less what the bare slabs gain in DFT. Band edges are those of the unstrained bulk crystals in HSE06, plus any spin–orbit shift from r²SCAN in VASP, lined up by the atoms' potentials in each slab's middle, and followed to the interface along any field there.", "check_against_measurements": {"summary": "The barriers were compared with published measurements on 249 pairs, whatever face was measured and with a pair's two barriers related by its measured gap, and were 0.45 eV off for electrons and 0.53 for holes (root mean square), with the largest misses on wide gaps. Their differences between two substrates under one metal beat predicting none, though for electrons only narrowly without the gaps of over 5 eV, but those between two metals on one substrate didn't: they were 0.44 eV off against 0.38, though 70% of those measured at 0.2 eV or more had the right sign. The works were compared with those of 62 pairs, mostly from liquid drops on ceramics or glass and then raised by 28% (the median by which the solid metals' calculated surface energies exceed their liquids' measured surface tensions), and were 0.76 J/m² too high on average, most of all on nitrides, SiC and diamond, and their differences were worse than predicting none (1.04 against 0.54 J/m²). The dipole is unchecked. Where two metals' barriers were calculated to differ by 0.65 eV or more, the measured difference was typically a third of that, so a ranking of metals is the calculation's, and may not hold in real contacts. The 25 electron barriers that were calculated at 0.6 eV or less, with 1.5 eV or more for holes, were 0.5 eV too low on average. About a fifth of the library was added after this comparison: most of its magnets, ordered alloys and semimetals, every crystal of over 24 atoms, and those with Pr, Nd or a noble gas. Eleven electron barriers with those metals, seven of them Cr's, were then 0.77 eV off, or 0.43 without Cr on BN, which was 2.2 eV too low. Three more were stopped unfinished.", "properties": {"electron barrier": {"bar": "missed, with an error in a change of substrate of 0.63 eV, against a bar of 0.40 and 1.31 for predicting no change", "least_change_taken_as_resolved": "0.65 eV"}, "hole barrier": {"bar": "missed, with an error in a change of substrate of 0.80 eV, against a bar of 0.40 and 1.71 for predicting no change", "least_change_taken_as_resolved": "0.8 eV"}}, "failed": {"a barrier's change between two metals on one substrate": "an error of 0.44 eV, against a bar of 0.40 and 0.38 for predicting no change", "work of separation": "an error in a change of 1.04 J/m², against a bar of 0.45 and 0.54 for predicting no change"}}, "known_limit": "Against measurements of liquid metals on crystals with a gap, this method's works of separation did worse than predicting no change. They are those of ideal, clean faces, and can be many times the measured ones, above all on diamond, SiC and nitrides.", "warnings": ["Nothing tests how far the two crystals would react in time, or whether this interface could be grown. Other faces, endings or oxygen contents can give very different values."], "caution": "Some of these results are doubtful; see the notes after them.", "substrate": {"formula": "RuAs2", "space_group": "Pnnm", "lattice_lengths_A": [5.427, 6.193, 2.992], "face": "(101)", "cells_in_the_ending": 1, "outer_planes_before_relaxing": "As₂, Ru₂ at 0.4 Å, As₂ at 0.9 Å, As₂ at 2.6 Å", "on_the_relaxed_bare_face": "each element's outermost atom lies at a depth of 0.0 Å for As and 0.4 Å for Ru", "hse06_gap_eV": 1.0, "r2scan_rvv10_gap_without_spin_orbit_coupling_eV": 0.62, "spin_orbit_coupling_included": true, "bare_ionisation_energy_eV": 5.33, "bare_electron_affinity_eV": 4.33}, "film": {"formula": "Pt", "space_group": "Fm-3m", "lattice_lengths_A": [3.935, 3.935, 3.935], "face": "(100)", "cells_in_the_ending": 1, "outer_planes_before_relaxing": "Pt, Pt at 2.0 Å", "note": "The lattice lengths are the unstrained crystal's, and the bare levels the strained film's.", "bare_work_function_eV": 5.83}, "fit": "5 cells of Pt(100) on 1 of RuAs₂(101), with [031] along [010], in 38.4 Å² and 84 atoms; the film is strained by −0.4% and −0.5% in the plane and +0.8% along its normal", "values": {"electron_barrier_eV": 0.48, "hole_barrier_eV": 0.51, "work_of_separation_J_per_m2": 3.47, "shortest_distance_across_A": 2.43, "interface_dipole_eV": 1.01}, "standard_errors": {}, "definitions": {"electron_barrier_eV": "The substrate's conduction edge less the Fermi level.", "hole_barrier_eV": "The Fermi level less the substrate's valence edge.", "work_of_separation_J_per_m2": "The energy to part the interface into two relaxed slabs, with the film still strained.", "shortest_distance_across_A": "The shortest distance between an atom of the substrate and one of the film.", "interface_dipole_eV": "How far joining raises the film's levels against the substrate's, from where a common vacuum level puts them."}, "search": ["the learned potential PET-MAD, with D3's dispersion, relaxed 32 placings, and has a work of separation of 3.53 J/m² for this one", "RuAs₂ ends, before relaxing and in one cell of its face, in As₂, Ru₂ at 0.4 Å, As₂ at 0.9 Å, As₂ at 2.6 Å"], "other_endings": [], "bonding": "shortest distance across 2.43 Å (Pt–As, the film's atom first); contacts within 1.17 times their covalent radii and 0.7 Å of both atoms' shortest: Pt–As 15.6 per nm² at 2.43–2.75 Å, Pt–Ru 10.4 per nm² at 2.67–2.82 Å", "structure": {"cell_A": [[6.193, 0.0, 0.0], [0.0, 6.197, 0.0], [0.0, 0.0, 48.0]], "symbols": "As As Ru Ru As As As As Ru Ru As As As As Ru Ru As As As As Ru Ru As As As As Ru Ru As As As As Ru Ru As As As As Ru Ru As As As As Ru Ru As As As As Ru Ru As As Pt Pt Pt Pt Pt Pt Pt Pt Pt Pt Pt Pt Pt Pt Pt Pt Pt Pt Pt Pt Pt Pt Pt Pt Pt Pt Pt Pt Pt Pt", "substrate_atoms": 54, "positions_from_the_learned_potential_A": [[2.25, 4.58, 7.26], [0.85, 1.48, 7.27], [0.07, 5.45, 7.73], [3.03, 2.35, 7.74], [3.94, 0.09, 7.84], [5.35, 3.19, 7.85], [2.27, 3.12, 9.83], [0.83, 0.02, 9.83], [6.18, 3.92, 10.25], [3.11, 0.82, 10.25], [3.94, 4.77, 10.66], [5.35, 1.67, 10.66], [2.27, 1.66, 12.4], [0.83, 4.76, 12.4], [0.0, 2.47, 12.85], [3.1, 5.57, 12.85], [3.92, 3.28, 13.3], [5.37, 0.18, 13.3], [2.27, 0.21, 15.02], [0.83, 3.31, 15.02], [0.0, 1.02, 15.47], [3.1, 4.12, 15.47], [3.92, 1.83, 15.92], [5.37, 4.93, 15.92], [2.27, 4.97, 17.64], [0.83, 1.87, 17.64], [0.0, 5.78, 18.09], [3.1, 2.68, 18.09], [3.92, 0.39, 18.54], [5.37, 3.49, 18.54], [2.27, 3.52, 20.26], [0.83, 0.42, 20.26], [0.0, 4.33, 20.71], [3.1, 1.23, 20.71], [3.92, 5.14, 21.16], [5.37, 2.04, 21.16], [2.27, 2.08, 22.88], [0.83, 5.18, 22.88], [0.0, 2.89, 23.33], [3.1, 5.99, 23.33], [3.92, 3.7, 23.78], [5.37, 0.6, 23.78], [2.26, 0.6, 25.51], [0.83, 3.7, 25.51], [6.19, 1.42, 25.92], [3.1, 4.53, 25.93], [3.91, 2.24, 26.36], [5.38, 5.35, 26.4], [2.21, 5.21, 28.27], [0.84, 2.15, 28.22], [6.19, 6.1, 28.53], [3.09, 2.98, 28.47], [3.93, 0.76, 28.97], [5.35, 3.83, 28.92], [5.88, 2.77, 40.74], [0.31, 4.62, 38.82], [5.88, 2.77, 36.84], [0.31, 4.62, 34.87], [5.9, 2.78, 32.89], [0.34, 4.64, 30.9], [0.93, 0.29, 40.74], [1.55, 2.15, 38.82], [0.93, 0.29, 36.84], [1.55, 2.15, 34.87], [0.94, 0.31, 32.88], [1.54, 2.16, 30.71], [3.41, 1.53, 40.74], [4.03, 3.38, 38.82], [3.41, 1.53, 36.84], [4.02, 3.39, 34.87], [3.38, 1.53, 32.88], [4.01, 3.41, 30.96], [4.64, 5.25, 40.74], [5.27, 0.91, 38.82], [4.65, 5.25, 36.84], [5.26, 0.91, 34.87], [4.62, 5.25, 32.92], [5.28, 0.94, 30.97], [2.17, 4.01, 40.74], [2.79, 5.86, 38.82], [2.17, 4.01, 36.84], [2.78, 5.87, 34.87], [2.15, 4.01, 32.87], [2.72, 5.86, 30.81]], "relaxed_positions_A": [[2.25, 4.58, 7.26], [0.85, 1.48, 7.27], [0.07, 5.45, 7.73], [3.03, 2.35, 7.74], [3.94, 0.09, 7.84], [5.35, 3.19, 7.85], [2.27, 3.12, 9.83], [0.83, 0.02, 9.83], [6.18, 3.92, 10.25], [3.11, 0.82, 10.25], [3.94, 4.77, 10.66], [5.35, 1.67, 10.66], [2.27, 1.66, 12.4], [0.83, 4.76, 12.4], [0.0, 2.47, 12.85], [3.1, 5.57, 12.85], [3.92, 3.28, 13.3], [5.37, 0.18, 13.3], [2.27, 0.21, 15.02], [0.83, 3.31, 15.02], [0.0, 1.02, 15.47], [3.1, 4.12, 15.47], [3.92, 1.83, 15.92], [5.37, 4.93, 15.92], [2.27, 4.97, 17.64], [0.83, 1.87, 17.64], [0.0, 5.78, 18.09], [3.1, 2.68, 18.09], [3.92, 0.39, 18.54], [5.37, 3.49, 18.54], [2.27, 3.52, 20.26], [0.83, 0.42, 20.26], [0.0, 4.33, 20.71], [3.1, 1.23, 20.71], [3.92, 5.14, 21.16], [5.37, 2.04, 21.16], [2.27, 2.08, 22.88], [0.83, 5.18, 22.88], [0.0, 2.89, 23.33], [3.1, 5.99, 23.33], [3.92, 3.7, 23.78], [5.37, 0.6, 23.78], [2.26, 0.61, 25.5], [0.83, 3.72, 25.51], [6.19, 1.43, 25.93], [3.1, 4.54, 25.95], [3.9, 2.24, 26.36], [5.38, 5.36, 26.38], [2.21, 5.25, 28.21], [0.83, 2.21, 28.18], [6.2, 6.15, 28.55], [3.08, 3.04, 28.49], [3.92, 0.8, 28.99], [5.36, 3.88, 28.91], [5.91, 2.78, 40.73], [0.34, 4.64, 38.81], [5.92, 2.78, 36.83], [0.34, 4.64, 34.87], [5.94, 2.78, 32.9], [0.35, 4.64, 30.91], [0.96, 0.3, 40.73], [1.58, 2.16, 38.81], [0.96, 0.3, 36.83], [1.58, 2.17, 34.88], [0.97, 0.32, 32.89], [1.57, 2.17, 30.71], [3.44, 1.54, 40.73], [4.06, 3.4, 38.81], [3.44, 1.54, 36.83], [4.06, 3.4, 34.87], [3.41, 1.54, 32.91], [4.02, 3.4, 30.97], [4.68, 5.26, 40.73], [5.3, 0.92, 38.81], [4.68, 5.26, 36.83], [5.3, 0.92, 34.87], [4.65, 5.26, 32.93], [5.31, 0.94, 30.98], [2.2, 4.02, 40.73], [2.82, 5.88, 38.81], [2.2, 4.02, 36.83], [2.81, 5.89, 34.87], [2.19, 4.02, 32.89], [2.74, 5.86, 30.84]], "largest_force_eV_per_A": 0.049}, "notes_on_the_results": {"warnings": ["The slab of RuAs₂ carries a field, by which its levels are put 0.17 eV lower at the interface than in its middle. The values are less sure for that.", "Alone, the slab of RuAs₂ has states deep in its gap, as a face that isn't fully reconstructed does. Its bare levels, the dipole and the work may therefore be far from a real surface's, and so may the line-up where the crystals hardly bond."]}, "run_times": ["structure search with the learned potential PET-MAD and D3 (84 atoms): 110 s on 16 vCPUs (AMD EPYC).", "r²SCAN+rVV10 potentials and edges of a bulk crystal in our DFT code (6 atoms): 9 s on 16 vCPUs (AMD EPYC).", "HSE06 band edges of a bulk crystal in our DFT code (6 atoms): 8 s on 16 vCPUs (AMD EPYC).", "r²SCAN+rVV10 relaxation of a slab in our DFT code, 3 runs (30 to 84 atoms): 75 to 477 s each on 16 vCPUs (AMD EPYC).", "r²SCAN+rVV10 single point of a slab in our DFT code, 3 runs (30 to 84 atoms): 32 to 278 s each on 16 vCPUs (AMD EPYC, Intel Xeon)."]}